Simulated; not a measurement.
{"formula": "Nb3Si(PO4)6", "space_group": "R3", "property": "spontaneous polarisation and its reversal", "method": {"name": "r²SCAN, with a search for a non-polar structure from which the Berry phase could be followed, at 0 K", "program": "The DFT code, with our own scripts for that search", "known_error": "The error of these figures isn't known, since our tests against measurement counted no such run."}, "notes": ["Of six far references that were found, DFT was given only the two that a learned potential, PET-OMat, chose after relaxing each itself. No value here is the potential's.", "References were sought only in the crystal's primitive cell. An antipolar order that needs a larger cell wasn't tried, and could lie far lower, even below the crystal.", "The search can miss a real ferroelectric, as in our tests it did NaNO₂, which reverses by turning its groups.", "The remaining notes are on the crystal's structure and ground state.", "r²SCAN can choose the wrong magnetic order, or give one to a crystal that really has none."], "caution": "Some of these results are doubtful; see the notes after them.", "structure": {"cell": {"a": 8.557, "c": 21.69}, "sites": [["Nb", "3a", 0, 0, 0], ["Nb", "3a", 0, 0, 0.2176], ["Nb", "3a", 0, 0, 0.498], ["Si", "3a", 0, 0, 0.7158], ["P", "9b", 0.0527, 0.3614, 0.7754], ["P", "9b", 0.0632, 0.6719, 0.2794], ["O", "9b", 0.0081, 0.1917, 0.0528], ["O", "9b", 0.036, 0.8389, 0.5542], ["O", "9b", 0.0172, 0.1726, 0.7645], ["O", "9b", 0.061, 0.8472, 0.2718], ["O", "9b", 0.153, 0.4629, 0.1175], ["O", "9b", 0.1505, 0.684, 0.6185], ["O", "9b", 0.1692, 0.4439, 0.8325], ["O", "9b", 0.1711, 0.6834, 0.3363]], "relaxed_in": "r²SCAN", "starting_structure": "a guess, made by putting other elements into another crystal's structure, and relaxing or resizing it with learned potentials"}, "values": {"spontaneous_polarisation_μC_per_cm2": null, "switching_barrier_upper_bound_meV_per_atom": null, "polar_well_depth_upper_bound_meV_per_atom": null, "ideal_switching_field_upper_bound_MV_per_cm": null}, "ground_state": {"method": "r²SCAN", "program": "dft", "energy_above_hull_meV_per_atom": 3, "magnetic_order": "ferromagnetic", "kind_of_order_is_decided_in_this_method": false}, "notes_on_the_results": {"notes": ["Those differ slightly, which adds to the error of any difference between the runs, and can by itself fail a check.", "This run failed a check, so its figures are only in these notes, as calculated, and aren't given as values. The non-polar structure that was found is so distant that, without a firm path to it, it says little of the polar well.", "No polarisation or barrier is given. The reference is a non-polar structure halfway to the reversed crystal, but it came out with no gap, or one under 0.15 eV, which in a magnet may be a failing of the calculation. Each atom is taken straight to a nearby place of its kind in the reversed copy, so routes on which a group turns far, and most on which layers slide, aren't tried.", "Relaxed with its symmetry held, the reference has space group R32, and came out 154 meV per atom above the crystal.", "With its own axes and origin, it has a = 8.273 Å and c = 23.67 Å, with Nb at 3a (0, 0, 0), Nb at 6c (0, 0, 0.247), Si at 3b (0, 0, 0.5), P at 9d (0.6776, 0, 0), P at 9e (0.2932, 0, 0.5), O at 18f (0.0036, 0.1957, 0.8023), O at 18f (0.0306, 0.8279, 0.2983), O at 18f (0.0816, 0.5668, 0.7061) and O at 18f (0.0878, 0.2115, 0.5402).", "Another reference, in space group R32, lies 554 meV per atom above the crystal. It gives no polarisation, since a point on the way to it couldn't be calculated.", "The lowest reference did relax, but we give no depth for the polar well where a calculation on its route failed or is in doubt.", "The search found only far references, which take a large shear, or a shift of over 1.2 Å for some atom or 0.56 Å as a root mean square. A real crystal may well not switch by so long a route.", "The remaining notes are on the crystal's structure and ground state.", "The magnetic order is undecided, since the lowest states are too close to rank with confidence. The spins lie 8.6 Å or more apart and hardly couple, so they would be paramagnetic at all but the lowest temperatures.", "Without a U, the gap in r²SCAN of a compound with moments on an open d shell can be several times too narrow."]}, "run_times": {"this_property": ["The learned potential PET-OMat, screening of polarisation-switching paths (34 atoms, 6 paths): 86 s on 4 vCPUs (AMD EPYC).", "r²SCAN relaxation, 5 runs (34 atoms, spin-polarised): from 21 s (50 k-points, 2 steps) to 2.5 min (50 k-points, 15 steps) on 16 vCPUs (Intel Xeon), summing to 5.0 min.", "r²SCAN single point (34 atoms, 6×6×6 k-mesh, spin-polarised): 59 s on 16 vCPUs (Intel Xeon).", "r²SCAN single point with band energies, 5 runs (34 atoms, spin-polarised): from 32 s (108 k-points, bands at 37 k-points) to 3.0 min (6×6×6 k-mesh, bands at 14 k-points) on 16 vCPUs (Intel Xeon), summing to 8.8 min.", "r²SCAN single point with Berry-phase polarisation (34 atoms, 3×3×3 k-mesh, spin-polarised): 1.8 min on 4 vCPUs (AMD EPYC).", "r²SCAN single point with Berry-phase polarisation, 4 runs (34 atoms, 3×3×3 k-mesh, spin-polarised): 94 s to 1.8 min each on 16 vCPUs (Intel Xeon), summing to 6.9 min.", "r²SCAN single point with Berry-phase polarisation, stopped by an error, 4 runs (34 atoms, 3×3×3 k-mesh, spin-polarised): 17 to 48 s each on 16 vCPUs, summing to 2.3 min.", "r²SCAN single point with Berry-phase polarisation (34 atoms, 3×3×3 k-mesh, spin-polarised): 32 s on 4 vCPUs (Intel Xeon).", "r²SCAN single point with Berry-phase polarisation, 4 runs (34 atoms, 3×3×3 k-mesh, spin-polarised): 11 to 18 s each on 16 vCPUs (Intel Xeon), summing to 58 s.", "Together these used 6.9 vCPU-hours."]}}